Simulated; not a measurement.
{"series": "Wet etching by ClO⁻, as an oxidant, with 3 further water molecules: Si–SiH₃, with OH or F on the centre", "what_changes": "the number of F groups on the centre", "about": "These values are gathered from the members' own records, and the series may have further members that aren't given here. A pair of members is compared in the methods that have both. The methods disagree on it if two put it in opposite orders, each by more than any stated margin, and it's otherwise too close to tell if one is within that margin. Signs are counted likewise. A percentage is null where the mean size is within the margin. Agreement between methods doesn't show that they're right.", "quantities": [{"quantity": "the free-energy barrier at 25 °C, in kJ/mol, as the largest rise from the separate reactants, their complex or an intermediate", "methods_and_checks": ["Each cluster is a free molecule, whose name gives the bond that breaks after a dash, or as atoms 1 and 2 of its SMILES, and one step's rate isn't a film's etch rate. The functionals' values are def2-TZVPD single points by PySCF 2.15.1, in SMD water unless another continuum is named, on B3LYP-D4's structures, which a learned potential proposed, and with B3LYP-D4's vibrations. Any CCSD(T) is Psi4 1.11's DLPNO, with MP2's correction to the basis limit and ωB97M-V's solvation. The separate reactants are the cluster alone, and the etchant with its waters, each at 1 mol/L but for water, which is pure. Every method's barrier is along the path whose top is the lowest found by ωB97M-V, though it may start from a minimum beside that path, and every method's highest free energy is on that same path, which needn't be the lowest by the other methods. These calculations missed their check against measurements. ωB97M-V's barriers are 13 kJ/mol (17%) off on average for molecules in water, and order 49 of 53 clearly different pairs rightly, but its differences are about as far off as the measured ones are large. Against films' etch rates it's 27 kJ/mol (30%) off for Si, Ge and their compounds, and 44 (54%) too low for metals' oxides. It orders only 24 of 35 clear pairs of films rightly, and wrongly makes nitride faster than silica in dilute HF, and Ge slower than Si in H₂O₂.", "The products' complex is the lowest oxidised form that was found, which may lie further steps beyond the last saddle.", "The search sought only the transfer of the oxidant's O, and not of its Cl, which may be much faster."], "members": [{"member": "Si(OH)₃–SiH₃", "note": "Oxidation in one step.", "ωB97M-V": 34.7, "PBE0-D3(BJ)": 40.5, "r²SCAN-D4": 30.2, "LC-ωPBE-D3(BJ)": 43.5, "CCSD(T)": 40.0, "ωB97M-V in C-PCM": 34.5}, {"member": "SiF₃–SiH₃", "note": "Oxidation in several steps. Its record lists a doubt.", "ωB97M-V": 60.2, "PBE0-D3(BJ)": 57.3, "LC-ωPBE-D3(BJ)": 64.6, "CCSD(T)": 68.7, "ωB97M-V in C-PCM": 61.3}]}, {"quantity": "the path's highest free energy above the separate reactants at 25 °C, in kJ/mol", "methods_and_checks": ["Each cluster is a free molecule, whose name gives the bond that breaks after a dash, or as atoms 1 and 2 of its SMILES, and one step's rate isn't a film's etch rate. The functionals' values are def2-TZVPD single points by PySCF 2.15.1, in SMD water unless another continuum is named, on B3LYP-D4's structures, which a learned potential proposed, and with B3LYP-D4's vibrations. Any CCSD(T) is Psi4 1.11's DLPNO, with MP2's correction to the basis limit and ωB97M-V's solvation. The separate reactants are the cluster alone, and the etchant with its waters, each at 1 mol/L but for water, which is pure. Every method's barrier is along the path whose top is the lowest found by ωB97M-V, though it may start from a minimum beside that path, and every method's highest free energy is on that same path, which needn't be the lowest by the other methods. These calculations missed their check against measurements. ωB97M-V's barriers are 13 kJ/mol (17%) off on average for molecules in water, and order 49 of 53 clearly different pairs rightly, but its differences are about as far off as the measured ones are large. Against films' etch rates it's 27 kJ/mol (30%) off for Si, Ge and their compounds, and 44 (54%) too low for metals' oxides. It orders only 24 of 35 clear pairs of films rightly, and wrongly makes nitride faster than silica in dilute HF, and Ge slower than Si in H₂O₂.", "The products' complex is the lowest oxidised form that was found, which may lie further steps beyond the last saddle.", "The search sought only the transfer of the oxidant's O, and not of its Cl, which may be much faster."], "members": [{"member": "Si(OH)₃–SiH₃", "ωB97M-V": 34.7, "PBE0-D3(BJ)": 40.5, "r²SCAN-D4": 30.2, "LC-ωPBE-D3(BJ)": 43.5, "CCSD(T)": 40.0, "ωB97M-V in C-PCM": 34.5}, {"member": "SiF₃–SiH₃", "ωB97M-V": 37.9, "PBE0-D3(BJ)": 44.2, "r²SCAN-D4": 36.5, "LC-ωPBE-D3(BJ)": 44.2, "CCSD(T)": 53.5, "ωB97M-V in C-PCM": 34.3}], "agreement": {"margin": 4.0, "all methods": {"on_each_member's_sign": {"agree": 2, "disagree": 0}, "on_each_pair's_order": {"agree": 0, "disagree": 0, "too_close_to_tell": 1}}, "PBE0-D3(BJ) against ωB97M-V": {"on_each_member's_sign": {"agree": 2, "disagree": 0}, "on_each_pair's_order": {"agree": 0, "disagree": 0, "too_close_to_tell": 1}, "mean_difference": 6.05, "mean_absolute_difference_as_percent_of_the_mean_size": 16.7, "mean_absolute_difference_in_changes_between_members_as_percent_of_their_mean_size": null}, "r²SCAN-D4 against ωB97M-V": {"on_each_member's_sign": {"agree": 2, "disagree": 0}, "on_each_pair's_order": {"agree": 0, "disagree": 0, "too_close_to_tell": 1}, "mean_difference": -2.95, "mean_absolute_difference_as_percent_of_the_mean_size": 8.1, "mean_absolute_difference_in_changes_between_members_as_percent_of_their_mean_size": null}, "LC-ωPBE-D3(BJ) against ωB97M-V": {"on_each_member's_sign": {"agree": 2, "disagree": 0}, "on_each_pair's_order": {"agree": 0, "disagree": 0, "too_close_to_tell": 1}, "mean_difference": 7.55, "mean_absolute_difference_as_percent_of_the_mean_size": 20.8, "mean_absolute_difference_in_changes_between_members_as_percent_of_their_mean_size": null}, "CCSD(T) against ωB97M-V": {"on_each_member's_sign": {"agree": 2, "disagree": 0}, "on_each_pair's_order": {"agree": 0, "disagree": 0, "too_close_to_tell": 1}, "mean_difference": 10.4, "mean_absolute_difference_as_percent_of_the_mean_size": 28.8, "mean_absolute_difference_in_changes_between_members_as_percent_of_their_mean_size": null}, "ωB97M-V in C-PCM against ωB97M-V": {"on_each_member's_sign": {"agree": 2, "disagree": 0}, "on_each_pair's_order": {"agree": 0, "disagree": 0, "too_close_to_tell": 1}, "mean_difference": -1.9, "mean_absolute_difference_as_percent_of_the_mean_size": 5.2, "mean_absolute_difference_in_changes_between_members_as_percent_of_their_mean_size": null}}}]}